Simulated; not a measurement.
{"material": "Pm-3m VRh₃(110) on F-43m SiGe(110)", "family": "metals on semiconductors and insulators", "design": {"substrate": "SiGe", "film": "VRh3", "fit": 1}, "method": "One abrupt interface between two stoichiometric slabs in vacuum, at 0 K, with the film strained to the substrate. Indices are on the axes of each space group's standard setting. Each crystal was relaxed beforehand in r²SCAN+rVV10 in VASP. The learned potential PET-MAD ranked its faces and endings, and with D3 chose the arrangement, and but for magnetic metals and some other magnets set the film's thinning and inner displacements and each slab's far face, which DFT holds as they are. r²SCAN+rVV10 in our DFT code (PAW, 480 eV, dipole correction) relaxed up to 6 Å on each side of the interface, and the same atoms of each slab alone, for up to three pairs of endings. The values are those of the pair with the highest work of separation less the cost of its two cuts, which is the potential's less what the bare slabs gain in DFT. Band edges are those of the unstrained bulk crystals in HSE06, plus any spin–orbit shift from r²SCAN in VASP, lined up by the atoms' potentials in each slab's middle, and followed to the interface along any field there.", "check_against_measurements": {"summary": "The barriers were compared with published measurements on 249 pairs, whatever face was measured and with a pair's two barriers related by its measured gap, and were 0.45 eV off for electrons and 0.53 for holes (root mean square), with the largest misses on wide gaps. Their differences between two substrates under one metal beat predicting none, though for electrons only narrowly without the gaps of over 5 eV, but those between two metals on one substrate didn't: they were 0.44 eV off against 0.38, though 70% of those measured at 0.2 eV or more had the right sign. The works were compared with those of 62 pairs, mostly from liquid drops on ceramics or glass and then raised by 28% (the median by which the solid metals' calculated surface energies exceed their liquids' measured surface tensions), and were 0.76 J/m² too high on average, most of all on nitrides, SiC and diamond, and their differences were worse than predicting none (1.04 against 0.54 J/m²). The dipole is unchecked. Where two metals' barriers were calculated to differ by 0.65 eV or more, the measured difference was typically a third of that, so a ranking of metals is the calculation's, and may not hold in real contacts. The 25 electron barriers that were calculated at 0.6 eV or less, with 1.5 eV or more for holes, were 0.5 eV too low on average. About a fifth of the library was added after this comparison: most of its magnets, ordered alloys and semimetals, every crystal of over 24 atoms, and those with Pr, Nd or a noble gas. Eleven electron barriers with those metals, seven of them Cr's, were then 0.77 eV off, or 0.43 without Cr on BN, which was 2.2 eV too low. Three more were stopped unfinished.", "properties": {"electron barrier": {"bar": "missed, with an error in a change of substrate of 0.63 eV, against a bar of 0.40 and 1.31 for predicting no change", "least_change_taken_as_resolved": "0.65 eV"}, "hole barrier": {"bar": "missed, with an error in a change of substrate of 0.80 eV, against a bar of 0.40 and 1.71 for predicting no change", "least_change_taken_as_resolved": "0.8 eV"}}, "failed": {"a barrier's change between two metals on one substrate": "an error of 0.44 eV, against a bar of 0.40 and 0.38 for predicting no change", "work of separation": "an error in a change of 1.04 J/m², against a bar of 0.45 and 0.54 for predicting no change"}}, "known_limit": "Against measurements of liquid metals on crystals with a gap, this method's works of separation did worse than predicting no change. They are those of ideal, clean faces, and can be many times the measured ones, above all on diamond, SiC and nitrides. Our DFT code often warns that a k-mesh, which is shifted off Γ, lacks the crystal's symmetry. For 107 bulk crystals with that warning, the HSE06 gaps were within 0.1 eV of VASP's. Its effect on the slabs is untested.", "warnings": ["Nothing tests how far the two crystals would react in time, or whether this interface could be grown. Other faces, endings or oxygen contents can give very different values."], "caution": "Some of these results are doubtful; see the notes after them.", "substrate": {"formula": "SiGe", "space_group": "F-43m", "lattice_lengths_A": [5.53, 5.53, 5.53], "face": "(110)", "cells_in_the_ending": 1, "outer_planes_before_relaxing": "SiGe, SiGe at 2.0 Å", "on_the_relaxed_bare_face": "each element's outermost atom lies at a depth of 0.0 Å for Ge and 0.8 Å for Si", "hse06_gap_eV": 1.01, "r2scan_rvv10_gap_without_spin_orbit_coupling_eV": 0.72, "spin_orbit_coupling_included": true, "bare_ionisation_energy_eV": 5.18, "bare_electron_affinity_eV": 4.17}, "film": {"formula": "VRh3", "space_group": "Pm-3m", "lattice_lengths_A": [3.769, 3.769, 3.769], "face": "(110)", "cells_in_the_ending": 1, "outer_planes_before_relaxing": "Rh, VRh at 1.3 Å, Rh₂ at 2.7 Å (the cut goes through a plane of Rh₂, and leaves it partly filled, with Rh)", "on_the_relaxed_bare_face": "each element's outermost atom lies at a depth of 0.0 Å for Rh and 1.2 Å for V", "note": "The lattice lengths are the unstrained crystal's, and the bare levels the strained film's.", "bare_work_function_eV": 4.12}, "fit": "1 cell of VRh₃(110) on 1 of SiGe(110), with [001] along [1-10], in 21.6 Å² and 46 atoms; the film is strained by +3.8% and +3.8% in the plane and −1.9% along its normal", "values": {"electron_barrier_eV": 0.95, "hole_barrier_eV": 0.06, "work_of_separation_J_per_m2": 5.02, "shortest_distance_across_A": 2.31, "interface_dipole_eV": -1.0}, "standard_errors": {"electron_barrier_eV": 0.2, "hole_barrier_eV": 0.2, "interface_dipole_eV": 0.2}, "definitions": {"electron_barrier_eV": "The substrate's conduction edge less the Fermi level.", "hole_barrier_eV": "The Fermi level less the substrate's valence edge.", "work_of_separation_J_per_m2": "The energy to part the interface into two relaxed slabs, with the film still strained.", "shortest_distance_across_A": "The shortest distance between an atom of the substrate and one of the film.", "interface_dipole_eV": "How far joining raises the film's levels against the substrate's, from where a common vacuum level puts them.", "standard_errors": "Rough allowances for tied endings, a field in a slab, charge in r²SCAN's bands or a semimetal's gap on the k-mesh. They aren't statistical, and leave out the method's own error."}, "search": ["the learned potential PET-MAD, with D3's dispersion, relaxed 32 placings of 3 pairs of endings, and has a work of separation of 5.14 J/m² for this one", "SiGe ends, before relaxing and in one cell of its face, in SiGe, SiGe at 2.0 Å", "VRh₃ ends, before relaxing and in one cell of its face, in Rh, VRh at 1.3 Å, Rh₂ at 2.7 Å (the cut goes through a plane of Rh₂, and leaves it partly filled, with Rh)", "the far face of SiGe, away from the interface, is capped with hydrogen, which the count of atoms includes"], "other_endings": ["in the same DFT with VRh₃ ending in Rh₂, VRh at 1.3 Å, Rh₂ at 2.7 Å, which ranks 0.79 J/m² behind: electron barrier 0.65 eV, hole barrier 0.35 eV, dipole −0.51 eV and work of separation 4.10 J/m², with a bare work function of 4.32 eV for VRh₃ and Rh–Ge nearest across (its joined cell's furthest atom, of Si, moved 1.11 Å; less sure, for states deep in a bare slab's gap and the start of a reaction or of mixing)", "in the same DFT with VRh₃ ending in VRh, Rh₂ at 1.3 Å, VRh at 2.7 Å, which ranks 1.01 J/m² behind: electron barrier 0.63 eV, hole barrier 0.38 eV, dipole −0.45 eV and work of separation 3.87 J/m², with a bare work function of 4.35 eV for VRh₃ and Rh–Si nearest across (its joined cell's furthest atom, of Ge, moved 1.13 Å; less sure, for states deep in a bare slab's gap)"], "bonding": "shortest distance across 2.31 Å (Rh–Si, the film's atom first); contacts within 1.17 times their covalent radii and 0.7 Å of both atoms' shortest: Rh–Si 23.1 per nm² at 2.31–2.44 Å, Rh–Ge 13.9 per nm² at 2.43–2.46 Å, V–Si 9.2 per nm² at 2.70 Å", "structure": {"cell_A": [[3.911, 0.0, 0.0], [0.0, 5.53, 0.0], [0.0, 0.0, 50.4]], "symbols": "Ge Si Ge Si Ge Si Ge Si Ge Si Ge Si Ge Si Ge Si Ge Si Ge Si Ge Si Ge Si H H Rh V Rh Rh Rh V Rh Rh Rh V Rh Rh Rh V Rh Rh Rh V Rh Rh", "substrate_atoms": 26, "positions_from_the_learned_potential_A": [[1.96, 2.75, 8.4], [0.01, 1.4, 8.39], [0.01, 0.0, 10.32], [1.96, 4.15, 10.32], [1.96, 2.77, 12.28], [0.0, 1.38, 12.27], [0.0, 0.0, 14.23], [1.96, 4.15, 14.23], [1.96, 2.77, 16.19], [0.0, 1.38, 16.19], [0.0, 5.53, 18.14], [1.96, 4.15, 18.14], [1.96, 2.77, 20.1], [0.0, 1.38, 20.1], [0.0, 0.0, 22.05], [1.96, 4.15, 22.05], [1.96, 2.77, 24.01], [0.0, 1.38, 24.01], [3.9, 0.05, 26.03], [1.95, 4.18, 25.91], [1.95, 2.74, 27.77], [3.91, 1.34, 28.16], [1.95, 4.61, 29.34], [3.9, 2.56, 30.84], [1.96, 3.64, 7.15], [0.01, 0.52, 7.18], [3.9, 0.62, 43.25], [1.94, 1.01, 41.99], [1.94, 3.95, 42.16], [3.89, 2.44, 41.03], [3.89, 5.14, 40.87], [1.94, 3.79, 39.68], [1.94, 1.07, 39.56], [3.89, 5.22, 38.3], [3.89, 2.46, 38.34], [1.94, 1.06, 37.02], [1.94, 3.82, 37.02], [3.9, 2.41, 35.77], [3.89, 5.16, 35.67], [1.94, 3.85, 34.46], [1.94, 1.06, 34.41], [3.89, 5.28, 33.01], [3.89, 2.5, 33.17], [1.94, 1.04, 31.96], [1.94, 3.73, 31.61], [3.9, 0.22, 30.27]], "relaxed_positions_A": [[1.96, 2.75, 8.4], [0.01, 1.4, 8.39], [0.01, 0.0, 10.32], [1.96, 4.15, 10.32], [1.96, 2.77, 12.28], [0.0, 1.38, 12.27], [0.0, 0.0, 14.23], [1.96, 4.15, 14.23], [1.96, 2.77, 16.19], [0.0, 1.38, 16.19], [0.0, 5.53, 18.14], [1.96, 4.15, 18.14], [1.96, 2.77, 20.1], [0.0, 1.38, 20.1], [0.0, 0.0, 22.05], [1.96, 4.15, 22.05], [1.96, 2.77, 24.01], [0.0, 1.38, 24.01], [3.91, 0.04, 26.04], [1.95, 4.16, 25.92], [1.95, 2.72, 27.79], [3.91, 1.3, 28.21], [1.95, 4.61, 29.36], [3.9, 2.56, 30.9], [1.96, 3.64, 7.15], [0.01, 0.52, 7.18], [3.91, 0.62, 43.32], [1.94, 1.01, 42.06], [1.94, 3.94, 42.23], [3.9, 2.43, 41.1], [3.9, 5.13, 40.94], [1.95, 3.78, 39.75], [1.94, 1.06, 39.63], [3.9, 5.22, 38.37], [3.9, 2.46, 38.41], [1.94, 1.05, 37.09], [1.94, 3.82, 37.09], [3.9, 2.4, 35.83], [3.9, 5.16, 35.73], [1.94, 3.85, 34.52], [1.94, 1.04, 34.46], [3.9, 5.29, 33.05], [3.9, 2.47, 33.21], [1.95, 1.06, 32.0], [1.94, 3.77, 31.64], [3.9, 0.18, 30.37]], "largest_force_eV_per_A": 0.03}, "notes_on_the_results": {"warnings": ["Alone, the slab of SiGe has states deep in its gap, as a face that isn't fully reconstructed does. Its bare levels, the dipole and the work may therefore be far from a real surface's, and so may the line-up where the crystals hardly bond.", "The Fermi level has reached r²SCAN's own valence band, whose carriers hold it back, so the barriers are less sure. The edges are read just behind the relaxed atoms.", "The joined cell has rearranged, moving an atom of Si in SiGe by 2.7 Å, and another search could end elsewhere.", "The crystals have begun to react or mix, and the values include that. These atoms have lost at least half of their shortest bonds to their own crystal, and are bonded to the other: 1 Ge of SiGe (from Si to Rh) and 1 Si of SiGe (from Ge to Rh)."]}, "run_times": ["structure search with the learned potential PET-MAD and D3 (46 atoms): 200 s on 16 vCPUs (AMD EPYC).", "r²SCAN+rVV10 potentials and edges of a bulk crystal in our DFT code (2 atoms): 3 s on 16 vCPUs (AMD EPYC).", "HSE06 band edges of a bulk crystal in our DFT code (2 atoms): 4 s on 16 vCPUs (AMD EPYC).", "r²SCAN+rVV10 relaxation of a slab in our DFT code, 7 runs (20 to 46 atoms): 25 to 168 s each on 16 vCPUs (AMD EPYC, Intel Xeon).", "r²SCAN+rVV10 single point of a slab in our DFT code, 7 runs (20 to 46 atoms): 16 to 78 s each on 16 vCPUs (AMD EPYC, Intel Xeon)."]}